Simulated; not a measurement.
{"formula": "Ba3LaInO6", "space_group": "R-3c", "property": "elastic stiffness", "method": {"name": "r²SCAN, from the stresses under strains of about 1% with the atoms relaxed, at 0 K", "program": "dft", "known_error": "In our tests of r²SCAN on semiconductors and insulators without moments, the bulk modulus was typically 6% from the measured one (167 crystals), and the shear modulus 4%, mostly too high (57)."}, "notes": ["The constants are the independent ones, in Voigt's notation, with x along a and y in the plane of a and b.", "The first three moduli are a polycrystal's, as Hill's means of Reuss's and Voigt's bounds, and they give the sound speeds and the Debye temperature. The hydrostatic bulk modulus is a single crystal's, in the limit of zero pressure. The minimum conductivity is Cahill's estimate of what vibrations alone would carry in the same solid fully disordered, at high temperature, and isn't the crystal's.", "An elastically stable crystal can still have unstable vibrations.", "The remaining notes are on the crystal's structure and ground state.", "The gap in r²SCAN is typically 20 to 30% too narrow, by our tests."], "structure": {"cell": {"a": 10.523, "c": 12.231}, "sites": [["Ba", "18e", 0.3638, 0, 0.25], ["La", "6a", 0, 0, 0.25], ["In", "6b", 0, 0, 0], ["O", "36f", 0.0207, 0.1761, 0.3883]], "relaxed_in": "r²SCAN", "starting_structure": "a guess, made by putting other elements into another crystal's structure, and relaxing or resizing it with learned potentials"}, "values": {"bulk_modulus_GPa": 90.4, "shear_modulus_GPa": 42.8, "young_modulus_GPa": 111, "poisson_ratio": 0.3, "elastically_stable": true, "elastic_constants_GPa": {"C11": 140, "C12": 61.6, "C13": 50.4, "C33": 220, "C44": 36.1, "C14": 5.1}, "density_g_per_cm3": 6.47, "hydrostatic_bulk_modulus_GPa": 89.2, "bulk_modulus_bounds_GPa": [89.2, 91.6], "shear_modulus_bounds_GPa": [40.8, 44.7], "universal_anisotropy_index": 0.51, "bulk_over_shear_modulus": 2.11, "young_moduli_along_x_y_z_GPa": [107, 107, 195], "linear_compressibilities_along_x_y_z_per_TPa": [4.32, 4.32, 2.56], "longitudinal_sound_speed_km_per_s": 4.77, "transverse_sound_speed_km_per_s": 2.57, "mean_sound_speed_km_per_s": 2.87, "debye_temperature_K": 328, "minimum_lattice_thermal_conductivity_W_per_m_K": 0.81}, "ground_state": {"method": "r²SCAN", "program": "dft", "energy_above_hull_meV_per_atom": 0, "magnetic_order": "none"}, "run_times": {"this_property": ["r²SCAN relaxation in a fixed cell for the elastic constants, 4 runs (22 atoms, 54 k-points, 4 steps): 18 to 25 s each on 16 vCPUs (AMD EPYC), summing to 87 s."]}}